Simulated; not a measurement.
{"material": "C2/m Gd₃BiO₃(100) on Ibam SiS₂(010)", "family": "junctions of semiconductors and insulators", "design": {"substrate": "SiS2", "film": "Gd3BiO3", "fit": 1}, "method": "One abrupt interface between two stoichiometric slabs in vacuum, at 0 K, with the film strained to the substrate. Indices are on the axes of each space group's standard setting. Each crystal was relaxed beforehand in r²SCAN+rVV10 in VASP. The learned potential PET-MAD ranked its faces and endings, and with D3 chose the arrangement, and but for magnetic metals and some other magnets set the film's thinning and inner displacements and each slab's far face, which DFT holds as they are. r²SCAN+rVV10 in our DFT code (PAW, 480 eV, dipole correction) relaxed up to 6 Å on each side of the interface, and the same atoms of each slab alone, for up to three pairs of endings. The values are those of the pair with the highest work of separation less the cost of its two cuts, which is the potential's less what the bare slabs gain in DFT. Band edges are those of the unstrained bulk crystals in HSE06, plus any spin–orbit shift from r²SCAN in VASP, lined up by the atoms' potentials in each slab's middle, and followed to the interface along any field there.", "check_against_measurements": {"summary": "The valence offsets were compared with published measurements on 103 pairs, whatever face was measured, and the conduction offsets on 40, many of them derived from measured gaps. They were 0.91 and 0.93 eV off (root mean square). Half of the valence offsets were within 0.38 eV, but 19 missed by over 1 eV, and the worst by 3.9 eV. Sorted afterwards, those with a face that is said to be made neutral by a partly filled plane, or with a warning of a field, did no better than predicting no change, and those with a gap of over 6 eV were about 1.2 eV off. The work and the dipole are unchecked. About a fifth of the library was added after this comparison: most of its magnets, ordered alloys and semimetals, every crystal of over 24 atoms, and those with Pr, Nd or a noble gas.", "properties": {"valence offset": {"bar": "missed, with a mean error in a change of 0.92 eV, against a bar of 0.35 and 1.76 for predicting no change", "least_change_taken_as_resolved": "0.95 eV"}, "conduction offset": {"bar": "missed, with a mean error in a change of 0.70 eV, against a bar of 0.35 and 1.42 for predicting no change", "least_change_taken_as_resolved": "0.95 eV"}}}, "known_limit": "Where our DFT code holds a lanthanide's 4f shell in the core, it uses pslibrary's PAW files with an added f projector. That projector was set by agreement with VASP, so a repeat in VASP isn't wholly independent. Our DFT code often warns that a k-mesh, which is shifted off Γ, lacks the crystal's symmetry. For 107 bulk crystals with that warning, the HSE06 gaps were within 0.1 eV of VASP's. Its effect on the slabs is untested.", "warnings": ["Spin–orbit coupling may close or invert Gd₃BiO₃'s gap, which these edges don't allow for, so they may be out by a few tenths of an eV.", "The 4f electrons of Gd are held in the core, as for a trivalent atom, by pslibrary's PAW files with an added f projector that was set by agreement with VASP.", "Nothing tests whether the two crystals would react, or whether this interface could be grown. Other faces, endings or oxygen contents can give very different values."], "caution": "Some of these results are doubtful; see the notes after them.", "substrate": {"formula": "SiS2", "space_group": "Ibam", "lattice_lengths_A": [5.58, 9.494, 5.525], "face": "(010)", "cells_in_the_ending": 1, "outer_planes_before_relaxing": "S₂, Si₂ at 1.1 Å, S₂ at 2.3 Å", "hse06_gap_eV": 3.88, "r2scan_rvv10_gap_without_spin_orbit_coupling_eV": 3.13, "spin_orbit_coupling_included": false, "bare_ionisation_energy_eV": 6.88, "bare_electron_affinity_eV": 3.01}, "film": {"formula": "Gd3BiO3", "space_group": "C2/m", "lattice_lengths_A": [13.196, 3.935, 11.794], "face": "(100)", "cells_in_the_ending": 1, "outer_planes_before_relaxing": "O, Gd₂Bi at 0.7 Å, GdO at 1.1 Å, O at 1.5 Å", "note": "The lattice lengths are the unstrained crystal's, and the bare levels the strained film's.", "hse06_gap_eV": 0.62, "r2scan_rvv10_gap_without_spin_orbit_coupling_eV": 0.48, "spin_orbit_coupling_included": true, "bare_ionisation_energy_eV": 2.57, "bare_electron_affinity_eV": 1.95}, "fit": "2 cells of Gd₃BiO₃(100) on 3 of SiS₂(010), with [010] along [101], in 92.5 Å² and 184 atoms; the film is strained by +0.3% and −0.7% in the plane and +0.1% along its normal", "values": {"valence_offset_eV": 3.71, "conduction_offset_eV": 0.46, "work_of_separation_J_per_m2": 0.39, "shortest_distance_across_A": 2.94, "interface_dipole_eV": -0.6, "alignment": "staggered (type II), with the lower conduction edge in SiS₂ and the higher valence edge in Gd₃BiO₃"}, "standard_errors": {"valence_offset_eV": 0.05, "conduction_offset_eV": 0.05, "interface_dipole_eV": 0.05}, "definitions": {"valence_offset_eV": "The film's valence edge less the substrate's.", "conduction_offset_eV": "The film's conduction edge less the substrate's.", "work_of_separation_J_per_m2": "The energy to part the interface into two relaxed slabs, with the film still strained.", "shortest_distance_across_A": "The shortest distance between an atom of the substrate and one of the film.", "interface_dipole_eV": "How far joining raises the film's levels against the substrate's, from where a common vacuum level puts them.", "standard_errors": "Rough allowances for tied endings, a field in a slab, charge in r²SCAN's bands or a semimetal's gap on the k-mesh. They aren't statistical, and leave out the method's own error."}, "search": ["the learned potential PET-MAD, with D3's dispersion, relaxed 32 placings, and has a work of separation of 0.57 J/m² for this one", "SiS₂ ends, before relaxing and in one cell of its face, in S₂, Si₂ at 1.1 Å, S₂ at 2.3 Å", "Gd₃BiO₃ ends, before relaxing and in one cell of its face, in O, Gd₂Bi at 0.7 Å, GdO at 1.1 Å, O at 1.5 Å", "the potential has no spin, and was given Y in place of Gd"], "other_endings": [], "bonding": "shortest distance across 2.94 Å (O–S, the film's atom first); contacts within 1.17 times their covalent radii and 0.7 Å of both atoms' shortest: Gd–S 4.3 per nm² at 3.02–3.15 Å", "structure": {"cell_A": [[5.525, 5.58, 0.0], [-11.049, 5.58, 0.0], [0.0, 0.0, 53.76]], "symbols": "S S Si Si S S S S Si Si S S S S Si Si S S S S Si Si S S S S Si Si S S S S Si Si S S S S Si Si S S S S Si Si S S S S Si Si S S S S Si Si S S S S Si Si S S S S Si Si S S O Bi Gd Gd Gd O O O O Gd Gd Gd Bi O O Bi Gd Gd Gd O O O O Gd Gd Gd Bi O O Bi Gd Gd Gd O O O O Gd Gd Gd Bi O O Bi Gd Gd Gd O O O O Gd Gd Gd Bi O O Bi Gd Gd Gd O O O O Gd Gd Gd Bi O O Bi Gd Gd Gd O O O O Gd Gd Gd Bi O O Bi Gd Gd Gd O O O O Gd Gd Gd Bi O O Bi Gd Gd Gd O O O O Gd Gd Gd Bi O", "substrate_atoms": 72, "positions_from_the_learned_potential_A": [[-5.53, 9.52, 6.73], [-2.76, 7.23, 6.72], [-1.38, 8.37, 7.88], [-4.15, 8.37, 7.88], [-5.53, 7.21, 9.01], [-2.77, 9.53, 9.02], [-2.76, 6.75, 11.59], [-5.52, 9.99, 11.59], [-9.67, 5.58, 12.72], [-6.91, 5.58, 12.72], [-8.29, 4.41, 13.85], [-5.52, 6.75, 13.85], [-5.52, 9.54, 16.34], [-2.76, 7.2, 16.34], [-1.38, 8.37, 17.46], [-4.14, 8.37, 17.46], [-5.52, 7.2, 18.59], [-2.76, 9.54, 18.59], [-2.71, 6.88, 21.32], [-5.41, 9.96, 20.83], [-4.13, 5.73, 22.41], [-1.35, 5.55, 22.25], [-8.33, 4.63, 23.41], [0.18, 6.57, 23.39], [-0.0, 3.94, 6.73], [-8.29, 7.23, 6.72], [-6.91, 8.37, 7.88], [1.38, 2.79, 7.88], [-0.0, 1.63, 9.01], [2.76, 3.95, 9.02], [-8.29, 6.75, 11.59], [0.0, 4.41, 11.59], [1.38, 5.58, 12.72], [4.14, 5.58, 12.72], [2.76, 4.41, 13.85], [0.0, 1.17, 13.85], [0.0, 3.96, 16.34], [-8.29, 7.2, 16.34], [-6.91, 8.37, 17.46], [1.38, 2.79, 17.46], [0.0, 1.62, 18.59], [2.76, 3.96, 18.59], [-8.3, 6.73, 20.92], [-0.1, 4.41, 20.97], [-9.71, 5.6, 22.05], [-6.93, 5.77, 22.22], [2.82, 4.09, 22.92], [-5.59, 7.11, 23.27], [-5.53, 3.94, 6.73], [-2.76, 1.65, 6.72], [-1.38, 2.79, 7.88], [-4.15, 2.79, 7.88], [-0.0, 7.21, 9.01], [-2.77, 3.95, 9.02], [2.76, 6.75, 11.59], [-5.52, 4.41, 11.59], [-4.14, 5.58, 12.72], [-1.38, 5.58, 12.72], [-2.76, 4.41, 13.85], [0.0, 6.75, 13.85], [-5.52, 3.96, 16.34], [-2.76, 1.62, 16.34], [-1.38, 2.79, 17.46], [-4.14, 2.79, 17.46], [0.0, 7.2, 18.59], [-2.76, 3.96, 18.59], [2.74, 6.69, 20.93], [-5.48, 4.51, 21.31], [1.43, 5.43, 22.03], [4.15, 5.44, 21.93], [-2.74, 4.37, 23.39], [-0.13, 1.05, 23.22], [-7.92, 4.33, 47.04], [-2.96, 2.09, 46.82], [-3.6, 5.58, 46.42], [0.23, 1.67, 46.36], [-6.99, 6.17, 46.22], [-5.87, 10.64, 46.07], [-5.46, 4.65, 45.71], [-0.36, 7.87, 44.32], [0.04, 1.87, 44.15], [-1.59, 3.55, 44.01], [4.99, 5.25, 43.67], [-5.04, 4.22, 43.52], [-5.66, 7.67, 43.53], [-3.28, 2.46, 42.94], [4.93, 5.32, 41.45], [-0.99, 8.48, 40.82], [-7.15, 6.42, 40.81], [-3.3, 2.47, 40.7], [0.45, 1.44, 40.39], [1.6, 5.89, 40.33], [-6.3, 8.32, 39.98], [-6.7, 5.9, 38.63], [-3.55, 2.75, 38.27], [-5.16, 4.41, 38.21], [1.35, 6.17, 37.9], [-8.61, 5.01, 37.79], [4.56, 5.73, 37.77], [-4.12, 6.11, 37.15], [1.33, 6.16, 35.66], [-7.35, 6.53, 35.03], [0.3, 1.69, 35.01], [-4.14, 6.1, 34.91], [-3.15, 2.28, 34.59], [-4.76, 3.95, 34.53], [3.92, 6.37, 34.18], [3.51, 3.96, 32.83], [-4.39, 6.38, 32.47], [-6.0, 8.04, 32.41], [-5.01, 4.23, 32.1], [4.36, 5.85, 32.0], [-1.81, 3.79, 31.97], [-7.72, 6.96, 31.35], [-5.05, 4.26, 29.89], [2.85, 4.61, 29.28], [-3.3, 2.52, 29.24], [-7.78, 7.01, 29.09], [-3.98, 5.97, 28.8], [-8.38, 4.83, 28.64], [-2.45, 4.44, 28.49], [-2.86, 2.1, 27.08], [-7.99, 7.22, 26.71], [4.2, 6.17, 26.5], [-8.58, 5.04, 26.36], [0.79, 6.76, 26.36], [-5.45, 4.5, 26.07], [-0.42, 2.48, 25.78], [-5.16, 7.12, 47.04], [-0.19, 4.88, 46.82], [-0.84, 8.37, 46.42], [2.99, 4.46, 46.36], [-4.23, 8.96, 46.22], [-8.64, 7.85, 46.07], [-2.69, 7.44, 45.71], [-3.12, 5.08, 44.32], [2.81, 4.66, 44.15], [1.17, 6.34, 44.01], [2.23, 2.46, 43.67], [-2.28, 7.01, 43.52], [-8.42, 4.88, 43.53], [-0.52, 5.25, 42.94], [2.16, 2.53, 41.45], [-3.75, 5.69, 40.82], [-4.39, 9.21, 40.81], [-0.54, 5.26, 40.7], [3.21, 4.23, 40.39], [-1.16, 3.1, 40.33], [-9.06, 5.53, 39.98], [-3.94, 8.69, 38.63], [-0.79, 5.54, 38.27], [-2.4, 7.2, 38.21], [-1.41, 3.38, 37.9], [-5.85, 7.8, 37.79], [1.79, 2.94, 37.77], [-1.36, 8.9, 37.15], [-1.44, 3.37, 35.66], [-4.59, 9.32, 35.03], [3.06, 4.48, 35.01], [-1.38, 8.89, 34.91], [-0.39, 5.07, 34.59], [-2.0, 6.74, 34.53], [1.15, 3.58, 34.18], [0.75, 1.17, 32.83], [-1.63, 9.17, 32.47], [-8.76, 5.25, 32.41], [-2.25, 7.02, 32.1], [1.6, 3.06, 32.0], [0.96, 6.58, 31.97], [-4.96, 9.75, 31.35], [-2.29, 7.04, 29.89], [0.08, 1.82, 29.27], [-0.55, 5.32, 29.25], [-5.02, 9.8, 29.09], [-1.22, 8.76, 28.81], [-5.62, 7.61, 28.61], [0.31, 7.23, 28.5], [-0.12, 4.89, 27.1], [-5.24, 10.0, 26.72], [1.42, 3.38, 26.56], [-5.8, 7.8, 26.35], [-1.99, 3.99, 26.35], [-2.67, 7.37, 26.05], [2.35, 5.23, 25.82]], "relaxed_positions_A": [[-5.53, 9.52, 6.73], [-2.76, 7.23, 6.72], [-1.38, 8.37, 7.88], [-4.15, 8.37, 7.88], [-5.53, 7.21, 9.01], [-2.77, 9.53, 9.02], [-2.76, 6.75, 11.59], [-5.52, 9.99, 11.59], [-9.67, 5.58, 12.72], [-6.91, 5.58, 12.72], [-8.29, 4.41, 13.85], [-5.52, 6.75, 13.85], [-5.52, 9.54, 16.34], [-2.76, 7.2, 16.34], [-1.38, 8.37, 17.46], [-4.14, 8.37, 17.46], [-5.52, 7.2, 18.59], [-2.76, 9.54, 18.59], [-2.7, 6.86, 21.28], [-5.4, 9.94, 20.85], [-4.12, 5.74, 22.42], [-1.35, 5.56, 22.27], [-8.26, 4.59, 23.42], [0.17, 6.6, 23.37], [-0.0, 3.94, 6.73], [-8.29, 7.23, 6.72], [-6.91, 8.37, 7.88], [1.38, 2.79, 7.88], [-0.0, 1.63, 9.01], [2.76, 3.95, 9.02], [-8.29, 6.75, 11.59], [0.0, 4.41, 11.59], [1.38, 5.58, 12.72], [4.14, 5.58, 12.72], [2.76, 4.41, 13.85], [0.0, 1.17, 13.85], [0.0, 3.96, 16.34], [-8.29, 7.2, 16.34], [-6.91, 8.37, 17.46], [1.38, 2.79, 17.46], [0.0, 1.62, 18.59], [2.76, 3.96, 18.59], [-8.29, 6.73, 20.95], [-0.09, 4.39, 21.01], [-9.67, 5.56, 22.09], [-6.9, 5.78, 22.24], [2.84, 4.08, 22.95], [-5.56, 7.09, 23.31], [-5.53, 3.94, 6.73], [-2.76, 1.65, 6.72], [-1.38, 2.79, 7.88], [-4.15, 2.79, 7.88], [-0.0, 7.21, 9.01], [-2.77, 3.95, 9.02], [2.76, 6.75, 11.59], [-5.52, 4.41, 11.59], [-4.14, 5.58, 12.72], [-1.38, 5.58, 12.72], [-2.76, 4.41, 13.85], [0.0, 6.75, 13.85], [-5.52, 3.96, 16.34], [-2.76, 1.62, 16.34], [-1.38, 2.79, 17.46], [-4.14, 2.79, 17.46], [0.0, 7.2, 18.59], [-2.76, 3.96, 18.59], [2.77, 6.66, 20.96], [-5.46, 4.55, 21.28], [1.43, 5.42, 22.07], [4.17, 5.41, 21.96], [-2.75, 4.41, 23.42], [-0.09, 1.02, 23.23], [-7.96, 4.36, 47.09], [-3.0, 2.13, 46.88], [-3.64, 5.61, 46.47], [0.19, 1.71, 46.42], [-7.03, 6.21, 46.28], [-5.91, 10.68, 46.13], [-5.49, 4.68, 45.77], [-0.4, 7.9, 44.38], [0.0, 1.91, 44.21], [-1.63, 3.59, 44.07], [4.95, 5.29, 43.73], [-5.08, 4.25, 43.58], [-5.7, 7.7, 43.58], [-3.32, 2.49, 43.0], [4.89, 5.35, 41.51], [-1.03, 8.51, 40.88], [-7.19, 6.46, 40.87], [-3.34, 2.5, 40.76], [0.41, 1.47, 40.45], [1.56, 5.93, 40.39], [-6.34, 8.35, 40.04], [-6.74, 5.94, 38.68], [-3.59, 2.78, 38.32], [-5.2, 4.44, 38.27], [1.32, 6.21, 37.95], [-8.65, 5.04, 37.85], [4.52, 5.77, 37.83], [-4.16, 6.15, 37.21], [1.29, 6.2, 35.71], [-7.39, 6.57, 35.08], [0.26, 1.72, 35.07], [-4.18, 6.14, 34.96], [-3.19, 2.32, 34.65], [-4.8, 3.98, 34.59], [3.88, 6.41, 34.24], [3.47, 3.99, 32.88], [-4.43, 6.42, 32.52], [-6.04, 8.08, 32.47], [-5.05, 4.26, 32.15], [4.32, 5.89, 32.05], [-1.84, 3.83, 32.03], [-7.76, 6.99, 31.41], [-5.1, 4.3, 29.94], [2.84, 4.65, 29.28], [-3.26, 2.48, 29.3], [-7.82, 7.05, 29.12], [-4.0, 5.98, 28.85], [-8.41, 4.86, 28.66], [-2.46, 4.44, 28.53], [-2.88, 2.11, 27.11], [-8.0, 7.23, 26.69], [4.18, 6.17, 26.51], [-8.56, 5.01, 26.39], [0.73, 6.8, 26.37], [-5.43, 4.55, 26.15], [-0.46, 2.5, 25.74], [-5.19, 7.15, 47.09], [-0.23, 4.92, 46.88], [-0.88, 8.4, 46.47], [2.95, 4.5, 46.42], [-4.26, 9.0, 46.28], [-8.67, 7.89, 46.13], [-2.73, 7.47, 45.77], [-3.16, 5.12, 44.38], [2.77, 4.7, 44.21], [1.13, 6.38, 44.07], [2.19, 2.5, 43.73], [-2.31, 7.04, 43.58], [-8.46, 4.91, 43.58], [-0.55, 5.28, 43.0], [2.13, 2.56, 41.51], [-3.79, 5.72, 40.88], [-4.43, 9.25, 40.87], [-0.58, 5.29, 40.76], [3.17, 4.26, 40.45], [-1.2, 3.14, 40.39], [-9.1, 5.56, 40.04], [-3.98, 8.73, 38.68], [-0.83, 5.57, 38.32], [-2.44, 7.23, 38.27], [-1.45, 3.42, 37.95], [-5.89, 7.83, 37.85], [1.76, 2.98, 37.83], [-1.4, 8.94, 37.21], [-1.47, 3.41, 35.71], [-4.63, 9.36, 35.08], [3.02, 4.51, 35.07], [-1.42, 8.93, 34.96], [-0.43, 5.11, 34.65], [-2.03, 6.77, 34.59], [1.11, 3.62, 34.24], [0.71, 1.2, 32.88], [-1.67, 9.21, 32.52], [-8.8, 5.29, 32.47], [-2.28, 7.05, 32.15], [1.56, 3.1, 32.05], [0.92, 6.62, 32.03], [-5.0, 9.78, 31.41], [-2.34, 7.08, 29.94], [0.07, 1.85, 29.27], [-0.51, 5.27, 29.32], [-5.07, 9.83, 29.12], [-1.24, 8.77, 28.86], [-5.65, 7.64, 28.64], [0.3, 7.23, 28.53], [-0.13, 4.9, 27.12], [-5.25, 10.0, 26.7], [1.41, 3.38, 26.55], [-5.78, 7.78, 26.37], [-2.04, 4.03, 26.36], [-2.65, 7.39, 26.13], [2.31, 5.26, 25.76]], "largest_force_eV_per_A": 0.057}, "notes_on_the_results": {"warnings": ["The slab of Gd₃BiO₃ carries a field, by which its levels are put 0.34 eV higher at the interface than in its middle. The values are less sure for that.", "Alone, the slab of Gd₃BiO₃ has states deep in its gap, as a face that isn't fully reconstructed does. Its bare levels, the dipole and the work may therefore be far from a real surface's.", "The joined cell has next to no gap in r²SCAN, so the offsets depend on how the states there are filled."]}, "run_times": ["structure search with the learned potential PET-MAD and D3 (184 atoms): 410 s on 16 vCPUs (AMD EPYC).", "r²SCAN+rVV10 potentials and edges of a bulk crystal in our DFT code (6 atoms): 4 s on 16 vCPUs (AMD EPYC).", "HSE06 band edges of a bulk crystal in our DFT code (6 atoms): 7 s on 16 vCPUs (AMD EPYC).", "r²SCAN+rVV10 potentials and edges of a bulk crystal in our DFT code (14 atoms): 13 s on 16 vCPUs (Intel Xeon).", "HSE06 band edges of a bulk crystal in our DFT code (14 atoms): 165 s on 16 vCPUs (Intel Xeon).", "r²SCAN+rVV10 relaxation of a slab in our DFT code, 2 runs (112 to 184 atoms): 590 to 4,899 s each on 16 vCPUs (AMD EPYC, Intel Xeon).", "r²SCAN+rVV10 single point of a slab in our DFT code, 2 runs (112 to 184 atoms): 369 to 3,672 s each on 16 vCPUs (AMD EPYC, Intel Xeon).", "r²SCAN+rVV10 relaxation of a slab in our DFT code (72 atoms): 22 s on 16 vCPUs (AMD EPYC).", "r²SCAN+rVV10 single point of a slab in our DFT code (72 atoms): 20 s on 16 vCPUs (AMD EPYC)."]}